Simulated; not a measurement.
{"material": "amorphous Si₇₆Mg₁₇Ti₇ oxide", "family": "silicate, aluminate and oxynitride glasses", "design": {"Al": 0, "Mg": 17, "Sr": 0, "La": 0, "Y": 0, "Sc": 0, "Ta": 0, "Ti": 7, "nitrogen": 0}, "nominal_atomic_percent": {"Si": 26.86, "Mg": 6.01, "Ti": 2.47, "O": 64.66}, "method": "One small cell of this glass, which a learned potential quenched from the melt. r²SCAN in the DFT code relaxed the atoms without spin, in a cell whose volume the potential had set, and HSE06 was run on the result. A gap lies between a cell's highest filled and lowest empty levels at Γ, so tail and defect states count. The formation energy is from the elements' crystals and O₂ and N₂ molecules, with no correction. The quench is many orders of magnitude faster than any real melt's, and the glass has no hydrogen or pores, so a deposited film may be denser or lighter. This composition may crystallise or unmix when it is really melted.", "check_against_measurements": "None of these values has been checked against measurements.", "atoms_in_the_cell": {"Mg": 5, "O": 53, "Si": 22, "Ti": 2}, "shows_crystalline_order": false, "formation_energy_ev_per_atom": -2.916, "r2scan_gap_ev": 3.555, "hse06_gap_ev": 4.917, "relaxation": {"converged": true, "steps": 8, "energy_change_ev": -0.11, "largest_force_left_ev_per_angstrom": 0.039}, "structure_from_the_learned_potential": {"cubic_cell_side_angstrom": 10.621, "positions_angstrom": {"Mg": [[9.188, 0.459, 6.078], [6.53, 3.074, 7.138], [3.003, 6.465, 10.558], [3.36, 4.506, 7.378], [10.195, 10.475, 8.586]], "O": [[7.346, 9.382, 1.008], [3.939, 7.315, 4.366], [8.566, 9.831, 7.549], [5.124, 2.982, 2.292], [2.639, 8.245, 9.345], [1.649, 10.074, 8.354], [2.541, 3.291, 0.173], [2.042, 10.399, 0.439], [0.191, 3.764, 9.771], [1.221, 7.867, 4.467], [8.09, 8.023, 9.465], [6.254, 9.723, 8.737], [9.565, 6.91, 5.363], [0.636, 0.602, 2.557], [6.754, 7.593, 7.359], [2.791, 9.746, 2.858], [2.642, 4.102, 3.44], [1.179, 3.375, 5.699], [7.073, 2.782, 3.805], [4.547, 3.076, 6.739], [9.133, 7.515, 1.114], [8.501, 2.666, 9.945], [8.777, 4.359, 5.106], [2.385, 7.179, 1.663], [10.068, 2.709, 1.517], [0.56, 8.044, 7.101], [9.981, 9.596, 5.213], [2.522, 5.534, 5.746], [6.817, 6.064, 1.08], [8.665, 0.605, 2.182], [4.022, 0.122, 9.386], [9.608, 2.016, 4.103], [7.929, 2.059, 6.145], [2.964, 1.665, 2.1], [6.659, 1.262, 0.538], [4.701, 1.647, 4.573], [6.199, 3.819, 10.362], [3.084, 8.115, 6.751], [2.412, 5.254, 9.039], [8.607, 5.907, 3.059], [5.453, 6.209, 9.377], [0.382, 5.197, 4.026], [4.279, 5.189, 0.86], [4.937, 0.483, 6.911], [4.662, 6.101, 6.847], [9.077, 4.933, 0.641], [6.198, 1.78, 8.743], [2.579, 1.292, 6.176], [9.728, 9.854, 10.349], [2.017, 2.932, 8.113], [6.861, 4.862, 7.603], [0.043, 1.314, 7.171], [6.154, 0.467, 2.853]], "Si": [[1.689, 4.523, 4.665], [8.346, 2.84, 4.793], [2.129, 0.315, 2.0], [9.475, 5.631, 4.388], [6.907, 2.421, 10.105], [7.211, 0.222, 1.646], [5.717, 5.317, 0.141], [7.484, 8.808, 8.185], [10.6, 8.184, 5.487], [5.727, 1.961, 3.381], [8.397, 6.126, 1.478], [9.62, 3.51, 0.179], [6.055, 6.189, 7.81], [1.343, 2.164, 6.792], [1.932, 8.505, 7.788], [2.67, 9.929, 9.689], [4.154, 1.652, 6.072], [9.933, 1.48, 2.577], [1.772, 3.824, 9.5], [5.343, 0.364, 8.455], [3.581, 6.842, 5.843], [8.657, 8.768, 0.183]], "Ti": [[3.418, 3.442, 1.85], [2.556, 7.977, 3.21]]}}, "structure_relaxed_by_dft": {"cubic_cell_side_angstrom": 10.621, "positions_angstrom": {"Mg": [[9.156, 0.431, 6.074], [6.572, 3.082, 7.095], [2.999, 6.493, 10.596], [3.396, 4.497, 7.41], [10.209, 10.4, 8.554]], "O": [[7.369, 9.39, 0.979], [3.964, 7.268, 4.377], [8.551, 9.821, 7.553], [5.061, 2.94, 2.259], [2.675, 8.262, 9.366], [1.697, 10.089, 8.361], [2.48, 3.31, 0.205], [2.088, 10.399, 0.457], [0.167, 3.834, 9.726], [1.235, 7.853, 4.497], [8.079, 8.012, 9.463], [6.255, 9.718, 8.754], [9.561, 6.92, 5.393], [0.575, 0.505, 2.535], [6.75, 7.592, 7.35], [2.807, 9.769, 2.905], [2.632, 4.138, 3.445], [1.179, 3.334, 5.689], [7.053, 2.771, 3.747], [4.572, 3.073, 6.741], [9.142, 7.506, 1.101], [8.501, 2.664, 9.961], [8.718, 4.368, 5.093], [2.402, 7.228, 1.706], [10.165, 2.672, 1.442], [0.542, 8.125, 7.135], [9.988, 9.603, 5.194], [2.517, 5.501, 5.777], [6.815, 6.077, 1.088], [8.627, 0.67, 2.129], [4.048, 0.166, 9.395], [9.619, 2.077, 4.024], [7.937, 2.043, 6.065], [2.843, 1.696, 2.171], [6.617, 1.257, 0.504], [4.706, 1.643, 4.57], [6.199, 3.831, 10.371], [3.085, 8.071, 6.766], [2.443, 5.257, 9.064], [8.606, 5.951, 3.079], [5.474, 6.204, 9.383], [0.356, 5.186, 4.05], [4.266, 5.212, 0.867], [4.98, 0.491, 6.908], [4.656, 6.073, 6.869], [9.061, 4.903, 0.701], [6.234, 1.802, 8.717], [2.6, 1.285, 6.209], [9.767, 9.813, 10.324], [2.016, 2.95, 8.12], [6.875, 4.862, 7.59], [0.045, 1.29, 7.176], [6.123, 0.445, 2.814]], "Si": [[1.669, 4.517, 4.683], [8.341, 2.844, 4.724], [2.097, 0.293, 2.034], [9.456, 5.644, 4.411], [6.907, 2.434, 10.104], [7.188, 0.224, 1.613], [5.709, 5.33, 0.161], [7.479, 8.795, 8.188], [10.601, 8.194, 5.487], [5.709, 1.935, 3.348], [8.39, 6.134, 1.494], [9.627, 3.517, 0.169], [6.065, 6.184, 7.815], [1.348, 2.146, 6.806], [1.95, 8.51, 7.803], [2.701, 9.95, 9.697], [4.173, 1.649, 6.08], [9.933, 1.483, 2.523], [1.762, 3.847, 9.505], [5.377, 0.374, 8.462], [3.584, 6.807, 5.844], [8.676, 8.755, 0.168]], "Ti": [[3.356, 3.424, 1.874], [2.59, 7.988, 3.247]]}}, "run_times": ["a learned potential's quench at 7 K/ps in LAMMPS, 4 melts to a run, 4 runs (399 atoms): 3,603 to 5,520 s each on 4 vCPUs (AMD EPYC).", "a learned potential's quench of 6 small cells in LAMMPS (79 atoms): 245 s on 4 vCPUs (AMD EPYC).", "r²SCAN relaxation, 6 runs (79 to 82 atoms): 31 to 145 s each on 16 vCPUs (AMD EPYC, Intel Xeon).", "r²SCAN single point, 6 runs (79 to 82 atoms): 5 to 26 s each on 16 vCPUs (AMD EPYC, Intel Xeon).", "HSE06 single point, 6 runs (79 to 82 atoms): 13 to 26 s each on 16 vCPUs (AMD EPYC, Intel Xeon)."]}